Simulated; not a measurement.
{"material": "Fm-3m Cs₂GeF₆(111) on Cmc2₁ Si₂N₂O(110)", "family": "junctions of semiconductors and insulators", "design": {"substrate": "Si2N2O", "film": "Cs2GeF6", "fit": 1}, "method": "One abrupt interface between two stoichiometric slabs in vacuum, at 0 K, with the film strained to the substrate. Indices are on the axes of each space group's standard setting. Each crystal was relaxed beforehand in r²SCAN+rVV10 in VASP. The learned potential PET-MAD ranked its faces and endings, and with D3 chose the arrangement, and but for magnetic metals and some other magnets set the film's thinning and inner displacements and each slab's far face, which DFT holds as they are. r²SCAN+rVV10 in our DFT code (PAW, 480 eV, dipole correction) relaxed up to 6 Å on each side of the interface, and the same atoms of each slab alone, for up to three pairs of endings. The values are those of the pair with the highest work of separation less the cost of its two cuts, which is the potential's less what the bare slabs gain in DFT. Band edges are those of the unstrained bulk crystals in HSE06, plus any spin–orbit shift from r²SCAN in VASP, lined up by the atoms' potentials in each slab's middle, and followed to the interface along any field there.", "check_against_measurements": {"summary": "The valence offsets were compared with published measurements on 103 pairs, whatever face was measured, and the conduction offsets on 40, many of them derived from measured gaps. They were 0.91 and 0.93 eV off (root mean square). Half of the valence offsets were within 0.38 eV, but 19 missed by over 1 eV, and the worst by 3.9 eV. Sorted afterwards, those with a face that is said to be made neutral by a partly filled plane, or with a warning of a field, did no better than predicting no change, and those with a gap of over 6 eV were about 1.2 eV off. The work and the dipole are unchecked. About a fifth of the library was added after this comparison: most of its magnets, ordered alloys and semimetals, every crystal of over 24 atoms, and those with Pr, Nd or a noble gas.", "properties": {"valence offset": {"bar": "missed, with a mean error in a change of 0.92 eV, against a bar of 0.35 and 1.76 for predicting no change", "least_change_taken_as_resolved": "0.95 eV"}, "conduction offset": {"bar": "missed, with a mean error in a change of 0.70 eV, against a bar of 0.35 and 1.42 for predicting no change", "least_change_taken_as_resolved": "0.95 eV"}}}, "known_limit": "Our DFT code often warns that a k-mesh, which is shifted off Γ, lacks the crystal's symmetry. For 107 bulk crystals with that warning, the HSE06 gaps were within 0.1 eV of VASP's. Its effect on the slabs is untested.", "warnings": ["Nothing tests how far the two crystals would react in time, or whether this interface could be grown. Other faces, endings or oxygen contents can give very different values."], "caution": "Some of these results are doubtful; see the notes after them.", "substrate": {"formula": "Si2N2O", "space_group": "Cmc2_1", "lattice_lengths_A": [8.874, 5.489, 4.849], "face": "(110)", "cells_in_the_ending": 1, "outer_planes_before_relaxing": "SiN, O at 0.6 Å, N at 1.2 Å, Si₂ at 1.6 Å", "on_the_relaxed_bare_face": "each element's outermost atom lies at a depth of 0.0 Å for N, 0.4 Å for Si and 0.5 Å for O", "hse06_gap_eV": 6.65, "r2scan_rvv10_gap_without_spin_orbit_coupling_eV": 5.54, "spin_orbit_coupling_included": false, "bare_ionisation_energy_eV": 7.83, "bare_electron_affinity_eV": 1.18}, "film": {"formula": "Cs2GeF6", "space_group": "Fm-3m", "lattice_lengths_A": [8.836, 8.836, 8.836], "face": "(111)", "cells_in_the_ending": 1, "outer_planes_before_relaxing": "CsF₃, Ge at 1.3 Å, CsF₃ at 2.4 Å", "on_the_relaxed_bare_face": "each element's outermost atom lies at a depth of 0.0 Å for Cs, 0.2 Å for F and 1.2 Å for Ge", "note": "The lattice lengths are the unstrained crystal's, and the bare levels the strained film's.", "hse06_gap_eV": 8.79, "r2scan_rvv10_gap_without_spin_orbit_coupling_eV": 7.32, "spin_orbit_coupling_included": true, "bare_ionisation_energy_eV": 9.5, "bare_electron_affinity_eV": 0.7}, "fit": "3 cells of Cs₂GeF₆(111) on 4 of Si₂N₂O(110), with [11-2] along [1-10], in 101.2 Å² and 268 atoms; the film is strained by +3.5% and −3.6% in the plane and +0.4% along its normal", "values": {"valence_offset_eV": -4.23, "conduction_offset_eV": -2.09, "work_of_separation_J_per_m2": 1.03, "shortest_distance_across_A": 1.6, "interface_dipole_eV": -2.56, "alignment": "staggered (type II), with the lower conduction edge in Cs₂GeF₆ and the higher valence edge in Si₂N₂O"}, "standard_errors": {}, "definitions": {"valence_offset_eV": "The film's valence edge less the substrate's.", "conduction_offset_eV": "The film's conduction edge less the substrate's.", "work_of_separation_J_per_m2": "The energy to part the interface into two relaxed slabs, with the film still strained.", "shortest_distance_across_A": "The shortest distance between an atom of the substrate and one of the film.", "interface_dipole_eV": "How far joining raises the film's levels against the substrate's, from where a common vacuum level puts them."}, "search": ["the learned potential PET-MAD, with D3's dispersion, relaxed 32 placings, and has a work of separation of 1.07 J/m² for this one", "Si₂N₂O ends, before relaxing and in one cell of its face, in SiN, O at 0.6 Å, N at 1.2 Å, Si₂ at 1.6 Å", "Cs₂GeF₆ ends, before relaxing and in one cell of its face, in CsF₃, Ge at 1.3 Å, CsF₃ at 2.4 Å"], "other_endings": [], "bonding": "shortest distance across 1.60 Å (F–Si, the film's atom first); contacts within 1.17 times their covalent radii and 0.7 Å of both atoms' shortest: F–Si 3.0 per nm² at 1.60–1.71 Å, Ge–N 1.0 per nm² at 1.88 Å, Cs–N 5.9 per nm² at 2.91–3.55 Å, Cs–O 3.0 per nm² at 2.92–3.14 Å, Cs–Si 2.0 per nm² at 3.52–3.54 Å", "structure": {"cell_A": [[0.0, 10.435, 0.0], [-9.698, -5.217, 0.0], [0.0, 0.0, 51.2]], "symbols": "N Si O N Si Si N O Si N N Si O N Si Si N O Si N N Si O N Si Si N O Si N N Si O N Si Si N O Si N N Si O N Si Si N O Si N N Si O N Si Si N O Si N N Si O N Si Si N O Si N N Si O N Si Si N O Si N N Si O N Si Si N O Si N N Si O N Si Si N O Si N N Si O N Si Si N O Si N N Si O N Si Si N O Si N N Si O N Si Si N O Si N N Si O N Si Si N O Si N N Si O N Si Si N O Si N N Si O N Si Si N O Si N Cs F F F Ge F F F Cs Cs F F F Ge F F F Cs Cs F F F Ge F F F Cs Cs F F F Ge F F F Cs Cs F F F Ge F F F Cs Cs F F F Ge F F F Cs Cs F F F Ge F F F Cs Cs F F F Ge F F F Cs Cs F F F Ge F F F Cs Cs F F F Ge F F F Cs Cs F F F Ge F F F Cs Cs F F F Ge F F F Cs", "substrate_atoms": 160, "positions_from_the_learned_potential_A": [[-4.12, 2.26, 6.9], [-2.62, 2.62, 7.31], [-2.03, 4.1, 7.42], [-1.67, 1.46, 8.05], [-9.67, -3.53, 8.3], [-2.42, 5.22, 8.57], [-4.1, 0.19, 8.86], [-4.63, 2.77, 9.53], [-0.0, 4.31, 9.98], [-1.68, 4.71, 10.04], [-4.1, 4.51, 11.52], [-2.43, 4.88, 11.58], [-2.17, 1.17, 12.11], [-1.68, 3.77, 12.67], [-0.0, 4.01, 12.99], [-2.43, 2.33, 13.23], [-4.1, 2.56, 13.54], [-4.59, 5.16, 14.1], [-0.0, 1.45, 14.64], [-1.68, 1.84, 14.7], [-4.1, 1.61, 16.18], [-2.43, 1.99, 16.25], [-2.17, 3.5, 16.78], [-1.68, 0.89, 17.34], [-0.0, 1.12, 17.66], [-2.43, 4.66, 17.9], [-4.1, 4.89, 18.21], [-4.59, 2.27, 18.77], [-0.0, 3.78, 19.31], [-1.68, 4.12, 19.35], [-4.1, 3.89, 20.83], [-2.43, 4.31, 20.89], [-2.1, 0.6, 21.62], [-1.67, 3.25, 22.04], [-9.69, -1.74, 22.33], [-2.38, 1.81, 22.69], [-4.07, 1.97, 22.91], [-4.47, 4.57, 23.37], [-9.68, -4.31, 23.97], [-1.61, 1.41, 24.21], [-4.12, 7.48, 6.9], [-2.62, 7.84, 7.31], [-2.03, 9.32, 7.42], [-1.67, 6.68, 8.05], [-9.67, 1.68, 8.3], [-2.42, 0.01, 8.57], [-4.1, 5.41, 8.86], [-4.63, -2.45, 9.53], [-0.0, 9.53, 9.98], [-1.68, -0.51, 10.04], [-4.1, -0.71, 11.52], [-2.43, -0.34, 11.58], [-2.17, 6.39, 12.11], [-1.68, 8.99, 12.67], [-0.0, 9.22, 12.99], [-2.43, 7.55, 13.23], [-4.1, 7.78, 13.54], [-4.59, -0.06, 14.1], [-0.0, 6.67, 14.64], [-1.68, 7.06, 14.7], [-4.1, 6.82, 16.18], [-2.43, 7.21, 16.25], [-2.17, 8.72, 16.78], [-1.68, 6.1, 17.34], [-0.0, 6.34, 17.66], [-2.43, -0.56, 17.9], [-4.1, -0.33, 18.21], [-4.59, 7.49, 18.77], [-0.0, 9.0, 19.32], [-1.67, 9.43, 19.39], [-4.1, -1.2, 20.84], [-2.4, -0.86, 20.95], [-2.23, 5.86, 21.26], [-1.67, 8.42, 21.98], [-0.01, 8.65, 22.33], [-2.37, 6.92, 22.5], [-4.07, 7.23, 22.74], [-4.49, -0.67, 23.47], [-0.14, 6.12, 23.89], [-1.73, 6.4, 23.92], [-8.97, -2.96, 6.9], [-7.47, -2.6, 7.31], [-6.88, -1.11, 7.42], [-6.52, 6.68, 8.05], [-4.82, 6.9, 8.3], [-7.27, 0.01, 8.57], [-8.95, 5.41, 8.86], [-9.48, -2.45, 9.53], [-4.85, -0.9, 9.98], [-6.53, -0.51, 10.04], [-8.95, -0.71, 11.52], [-7.28, -0.34, 11.58], [-7.02, 6.39, 12.11], [-6.52, -1.44, 12.67], [-4.85, -1.21, 12.99], [-7.27, -2.89, 13.23], [-8.95, -2.66, 13.54], [-9.44, -0.06, 14.1], [-4.85, 6.67, 14.64], [-6.52, -3.38, 14.7], [-8.95, -3.61, 16.18], [-7.27, -3.23, 16.25], [-7.02, -1.71, 16.78], [-6.52, 6.1, 17.34], [-4.85, 6.34, 17.66], [-7.27, -0.56, 17.9], [-8.95, -0.33, 18.21], [-9.44, -2.95, 18.77], [-4.85, -1.43, 19.31], [-6.53, -1.05, 19.37], [-8.96, -1.28, 20.84], [-7.29, -0.84, 20.9], [-7.09, 5.89, 21.32], [-6.53, -1.95, 22.0], [-4.85, -1.73, 22.29], [-7.28, -3.44, 22.53], [-8.95, -3.19, 22.9], [-9.35, -0.6, 23.45], [-5.02, 6.06, 23.44], [-6.51, 6.42, 23.91], [-8.97, 2.26, 6.9], [-7.47, 2.62, 7.31], [-6.88, 4.1, 7.42], [-6.52, 1.46, 8.05], [-4.82, 1.68, 8.3], [-7.27, 5.22, 8.57], [-8.95, 0.19, 8.86], [-9.48, 2.77, 9.53], [-4.85, 4.31, 9.98], [-6.53, 4.71, 10.04], [-8.95, 4.51, 11.52], [-7.28, 4.88, 11.58], [-7.02, 1.17, 12.11], [-6.52, 3.77, 12.67], [-4.85, 4.01, 12.99], [-7.27, 2.33, 13.23], [-8.95, 2.56, 13.54], [-9.44, 5.16, 14.1], [-4.85, 1.45, 14.64], [-6.52, 1.84, 14.7], [-8.95, 1.61, 16.18], [-7.27, 1.99, 16.25], [-7.02, 3.5, 16.78], [-6.52, 0.89, 17.34], [-4.85, 1.12, 17.66], [-7.27, 4.66, 17.9], [-8.95, 4.89, 18.21], [-9.44, 2.27, 18.77], [-4.86, 3.78, 19.3], [-6.52, 4.15, 19.36], [-8.94, 3.92, 20.86], [-7.28, 4.32, 20.91], [-7.12, 0.7, 21.36], [-6.52, 3.24, 22.03], [-4.83, 3.37, 22.29], [-7.26, 1.75, 22.63], [-8.94, 2.03, 22.95], [-9.52, 4.62, 23.44], [-4.93, 0.85, 23.9], [-6.51, 1.19, 23.99], [-5.38, -0.0, 44.3], [-0.2, 7.64, 44.09], [-4.09, 7.64, 44.1], [-2.15, 0.19, 44.1], [-2.14, 1.68, 43.08], [-7.32, 0.94, 42.03], [-3.42, 0.94, 42.02], [-5.37, -2.07, 42.02], [-2.15, 8.57, 41.73], [-2.14, 1.73, 39.17], [-3.38, -0.99, 38.94], [-0.84, 9.27, 38.96], [-2.26, 7.18, 38.94], [-2.15, 8.63, 37.89], [-0.92, 7.82, 36.84], [-3.47, 7.99, 36.82], [-2.04, -0.34, 36.84], [-5.4, -0.11, 36.61], [-2.14, 8.69, 34.05], [-6.62, 0.75, 33.82], [-4.07, 0.58, 33.84], [-5.5, -1.52, 33.83], [-5.38, -0.06, 32.77], [-4.15, -0.87, 31.72], [-6.7, -0.7, 31.71], [-5.27, 1.4, 31.72], [-2.17, 1.63, 31.49], [-5.12, 0.19, 28.9], [-0.76, 7.32, 27.69], [-3.83, 7.59, 28.83], [-1.56, 0.67, 26.81], [-2.08, 2.13, 25.89], [-7.1, 1.31, 26.92], [-4.21, 0.91, 25.38], [-5.07, -1.89, 26.86], [-2.43, 8.66, 25.67], [-2.14, 5.22, 44.3], [-6.67, -2.79, 44.09], [-0.85, 2.42, 44.1], [-8.61, 0.19, 44.1], [-8.61, 1.68, 43.08], [-4.09, 6.16, 42.03], [-0.19, 6.16, 42.02], [-2.13, 3.14, 42.02], [-8.61, -1.86, 41.73], [-8.6, 1.73, 39.17], [-0.15, 4.23, 38.94], [-7.31, -1.16, 38.96], [-8.73, -3.26, 38.94], [-8.62, -1.8, 37.89], [-7.39, -2.61, 36.84], [-0.23, 2.78, 36.82], [-8.51, -0.34, 36.84], [-2.17, 5.1, 36.61], [-8.6, -1.75, 34.05], [-3.38, 5.96, 33.82], [-0.84, 5.8, 33.84], [-2.26, 3.7, 33.83], [-2.15, 5.16, 32.77], [-0.92, 4.35, 31.72], [-3.47, 4.52, 31.71], [-2.04, 6.61, 31.72], [-8.63, 1.63, 31.49], [-2.21, 4.96, 28.75], [-6.37, -2.58, 28.91], [-0.74, 3.08, 26.53], [-8.94, 0.2, 28.1], [-8.73, 1.81, 27.38], [-4.07, 6.22, 26.66], [-9.3, 0.92, 25.49], [-2.93, 3.49, 25.19], [-7.59, -1.51, 25.65], [-8.61, 5.22, 44.3], [-3.44, 2.42, 44.09], [-7.32, 2.42, 44.1], [-5.38, 5.41, 44.1], [-5.37, 6.89, 43.08], [-0.86, 0.94, 42.03], [-6.65, 6.16, 42.02], [-8.6, 3.14, 42.02], [-5.38, 3.35, 41.73], [-5.37, 6.95, 39.17], [-6.62, 4.23, 38.94], [-4.07, 4.06, 38.96], [-5.5, 1.96, 38.94], [-5.38, 3.42, 37.89], [-4.15, 2.61, 36.84], [-6.7, 2.78, 36.82], [-5.27, 4.87, 36.84], [-8.63, 5.1, 36.61], [-5.37, 3.47, 34.05], [-0.15, 0.75, 33.82], [-7.31, 5.8, 33.84], [-8.73, 3.7, 33.83], [-8.62, 5.16, 32.77], [-7.39, 4.35, 31.72], [-0.23, 9.73, 31.71], [-8.51, -3.82, 31.72], [-5.4, 6.84, 31.49], [-8.75, 5.64, 28.68], [-3.19, 2.35, 27.33], [-8.15, 2.65, 28.83], [-5.3, 5.49, 28.79], [-5.2, 7.01, 27.81], [-8.99, -4.29, 25.41], [-6.61, 6.45, 26.88], [-8.69, 3.27, 26.39], [-5.78, 3.75, 26.04]], "relaxed_positions_A": [[-4.12, 2.26, 6.9], [-2.62, 2.62, 7.31], [-2.03, 4.1, 7.42], [-1.67, 1.46, 8.05], [-9.67, -3.53, 8.3], [-2.42, 5.22, 8.57], [-4.1, 0.19, 8.86], [-4.63, 2.77, 9.53], [-0.0, 4.31, 9.98], [-1.68, 4.71, 10.04], [-4.1, 4.51, 11.52], [-2.43, 4.88, 11.58], [-2.17, 1.17, 12.11], [-1.68, 3.77, 12.67], [-0.0, 4.01, 12.99], [-2.43, 2.33, 13.23], [-4.1, 2.56, 13.54], [-4.59, 5.16, 14.1], [-0.0, 1.45, 14.64], [-1.68, 1.84, 14.7], [-4.1, 1.61, 16.18], [-2.43, 1.99, 16.25], [-2.17, 3.5, 16.78], [-1.68, 0.89, 17.34], [-0.0, 1.12, 17.66], [-2.43, 4.66, 17.9], [-4.1, 4.89, 18.21], [-4.59, 2.27, 18.77], [-0.0, 3.78, 19.3], [-1.68, 4.13, 19.36], [-4.1, 3.89, 20.83], [-2.43, 4.31, 20.89], [-2.1, 0.61, 21.63], [-1.68, 3.26, 22.05], [-9.69, -1.74, 22.33], [-2.39, 1.82, 22.69], [-4.07, 1.99, 22.93], [-4.46, 4.59, 23.38], [-9.68, -4.3, 23.98], [-1.61, 1.41, 24.22], [-4.12, 7.48, 6.9], [-2.62, 7.84, 7.31], [-2.03, 9.32, 7.42], [-1.67, 6.68, 8.05], [-9.67, 1.68, 8.3], [-2.42, 0.01, 8.57], [-4.1, 5.41, 8.86], [-4.63, -2.45, 9.53], [-0.0, 9.53, 9.98], [-1.68, -0.51, 10.04], [-4.1, -0.71, 11.52], [-2.43, -0.34, 11.58], [-2.17, 6.39, 12.11], [-1.68, 8.99, 12.67], [-0.0, 9.22, 12.99], [-2.43, 7.55, 13.23], [-4.1, 7.78, 13.54], [-4.59, -0.06, 14.1], [-0.0, 6.67, 14.64], [-1.68, 7.06, 14.7], [-4.1, 6.82, 16.18], [-2.43, 7.21, 16.25], [-2.17, 8.72, 16.78], [-1.68, 6.1, 17.34], [-0.0, 6.34, 17.66], [-2.43, -0.56, 17.9], [-4.1, -0.33, 18.21], [-4.59, 7.49, 18.77], [-0.0, 9.0, 19.32], [-1.67, 9.43, 19.39], [-4.1, -1.2, 20.84], [-2.4, -0.85, 20.95], [-2.24, 5.87, 21.27], [-1.67, 8.43, 22.0], [-0.01, 8.66, 22.34], [-2.37, 6.93, 22.51], [-4.07, 7.24, 22.77], [-4.49, -0.67, 23.49], [-0.14, 6.12, 23.88], [-1.74, 6.39, 23.93], [-8.97, -2.96, 6.9], [-7.47, -2.6, 7.31], [-6.88, -1.11, 7.42], [-6.52, 6.68, 8.05], [-4.82, 6.9, 8.3], [-7.27, 0.01, 8.57], [-8.95, 5.41, 8.86], [-9.48, -2.45, 9.53], [-4.85, -0.9, 9.98], [-6.53, -0.51, 10.04], [-8.95, -0.71, 11.52], [-7.28, -0.34, 11.58], [-7.02, 6.39, 12.11], [-6.52, -1.44, 12.67], [-4.85, -1.21, 12.99], [-7.27, -2.89, 13.23], [-8.95, -2.66, 13.54], [-9.44, -0.06, 14.1], [-4.85, 6.67, 14.64], [-6.52, -3.38, 14.7], [-8.95, -3.61, 16.18], [-7.27, -3.23, 16.25], [-7.02, -1.71, 16.78], [-6.52, 6.1, 17.34], [-4.85, 6.34, 17.66], [-7.27, -0.56, 17.9], [-8.95, -0.33, 18.21], [-9.44, -2.95, 18.77], [-4.85, -1.43, 19.3], [-6.53, -1.04, 19.37], [-8.96, -1.28, 20.85], [-7.29, -0.84, 20.91], [-7.1, 5.9, 21.32], [-6.54, -1.94, 22.02], [-4.85, -1.72, 22.29], [-7.28, -3.44, 22.54], [-8.95, -3.18, 22.92], [-9.34, -0.6, 23.46], [-5.02, 6.07, 23.46], [-6.52, 6.4, 23.92], [-8.97, 2.26, 6.9], [-7.47, 2.62, 7.31], [-6.88, 4.1, 7.42], [-6.52, 1.46, 8.05], [-4.82, 1.68, 8.3], [-7.27, 5.22, 8.57], [-8.95, 0.19, 8.86], [-9.48, 2.77, 9.53], [-4.85, 4.31, 9.98], [-6.53, 4.71, 10.04], [-8.95, 4.51, 11.52], [-7.28, 4.88, 11.58], [-7.02, 1.17, 12.11], [-6.52, 3.77, 12.67], [-4.85, 4.01, 12.99], [-7.27, 2.33, 13.23], [-8.95, 2.56, 13.54], [-9.44, 5.16, 14.1], [-4.85, 1.45, 14.64], [-6.52, 1.84, 14.7], [-8.95, 1.61, 16.18], [-7.27, 1.99, 16.25], [-7.02, 3.5, 16.78], [-6.52, 0.89, 17.34], [-4.85, 1.12, 17.66], [-7.27, 4.66, 17.9], [-8.95, 4.89, 18.21], [-9.44, 2.27, 18.77], [-4.86, 3.78, 19.29], [-6.53, 4.16, 19.37], [-8.95, 3.92, 20.87], [-7.28, 4.33, 20.91], [-7.12, 0.7, 21.37], [-6.52, 3.25, 22.05], [-4.83, 3.38, 22.29], [-7.26, 1.75, 22.64], [-8.94, 2.04, 22.97], [-9.51, 4.62, 23.47], [-4.94, 0.86, 23.9], [-6.52, 1.2, 24.02], [-5.34, -0.05, 44.2], [-0.17, 7.59, 43.99], [-4.05, 7.59, 44.0], [-2.11, 0.14, 43.99], [-2.11, 1.62, 42.98], [-7.29, 0.89, 41.93], [-3.38, 0.89, 41.91], [-5.33, -2.13, 41.92], [-2.11, 8.52, 41.63], [-2.1, 1.68, 39.07], [-3.35, -1.04, 38.83], [-0.8, 9.22, 38.86], [-2.23, 7.12, 38.84], [-2.12, 8.58, 37.79], [-0.88, 7.77, 36.74], [-3.43, 7.94, 36.72], [-2.0, -0.39, 36.74], [-5.36, -0.17, 36.51], [-2.1, 8.63, 33.95], [-6.58, 0.7, 33.72], [-4.04, 0.53, 33.74], [-5.46, -1.57, 33.72], [-5.35, -0.11, 32.67], [-4.12, -0.92, 31.62], [-6.66, -0.75, 31.6], [-5.24, 1.34, 31.62], [-2.13, 1.57, 31.39], [-5.1, 0.24, 28.72], [-0.8, 7.32, 27.65], [-3.83, 7.55, 28.81], [-1.59, 0.62, 26.81], [-2.09, 2.1, 25.9], [-7.14, 1.32, 26.91], [-4.22, 0.92, 25.39], [-5.06, -1.9, 26.83], [-2.45, 8.66, 25.59], [-2.11, 5.16, 44.2], [-6.63, -2.85, 43.99], [-0.82, 2.37, 44.0], [-8.58, 0.14, 43.99], [-8.57, 1.62, 42.98], [-4.05, 6.1, 41.93], [-0.15, 6.11, 41.91], [-2.1, 3.09, 41.92], [-8.58, -1.92, 41.63], [-8.57, 1.68, 39.07], [-0.11, 4.17, 38.83], [-7.27, -1.21, 38.86], [-8.69, -3.31, 38.84], [-8.58, -1.85, 37.79], [-7.35, -2.66, 36.74], [-0.2, 2.72, 36.72], [-8.47, -0.39, 36.74], [-2.13, 5.05, 36.51], [-8.57, -1.8, 33.95], [-3.35, 5.91, 33.72], [-0.8, 5.74, 33.74], [-2.23, 3.64, 33.72], [-2.12, 5.1, 32.67], [-0.88, 4.29, 31.62], [-3.43, 4.46, 31.6], [-2.0, 6.56, 31.62], [-8.6, 1.57, 31.39], [-2.23, 4.93, 28.56], [-6.37, -2.58, 28.89], [-0.73, 3.01, 26.59], [-8.97, 0.22, 28.1], [-8.79, 1.81, 27.32], [-4.09, 6.21, 26.61], [-9.31, 0.91, 25.51], [-2.93, 3.51, 25.28], [-7.57, -1.5, 25.6], [-8.57, 5.16, 44.2], [-3.4, 2.37, 43.99], [-7.28, 2.37, 44.0], [-5.34, 5.36, 43.99], [-5.34, 6.84, 42.98], [-0.82, 0.89, 41.93], [-6.61, 6.11, 41.91], [-8.56, 3.09, 41.92], [-5.34, 3.3, 41.63], [-5.33, 6.89, 39.07], [-6.58, 4.17, 38.83], [-4.04, 4.0, 38.86], [-5.46, 1.91, 38.84], [-5.35, 3.36, 37.79], [-4.12, 2.55, 36.74], [-6.66, 2.72, 36.72], [-5.24, 4.82, 36.74], [-8.6, 5.05, 36.51], [-5.33, 3.42, 33.95], [-0.11, 0.7, 33.72], [-7.27, 5.74, 33.74], [-8.69, 3.64, 33.72], [-8.58, 5.1, 32.67], [-7.35, 4.29, 31.62], [-0.2, 9.68, 31.6], [-8.47, -3.87, 31.62], [-5.36, 6.79, 31.39], [-8.79, 5.62, 28.5], [-3.18, 2.3, 27.37], [-8.21, 2.66, 28.78], [-5.31, 5.47, 28.75], [-5.2, 7.0, 27.78], [-9.0, -4.29, 25.42], [-6.62, 6.46, 26.84], [-8.73, 3.27, 26.34], [-5.84, 3.74, 25.97]], "largest_force_eV_per_A": 0.044}, "notes_on_the_results": {"warnings": ["The joined cell has rearranged, moving an atom of F in Cs₂GeF₆ by 2.2 Å, and another search could end elsewhere.", "The crystals have begun to react or mix, and the values include that. These atoms have lost at least half of their shortest bonds to their own crystal, and are bonded to the other: 2 F of Cs₂GeF₆ (from Ge to Si)."]}, "run_times": ["structure search with the learned potential PET-MAD and D3 (268 atoms): 908 s on 16 vCPUs (AMD EPYC).", "r²SCAN+rVV10 potentials and edges of a bulk crystal in our DFT code, 2 runs (9 to 10 atoms): 5 to 12 s each on 16 vCPUs (AMD EPYC).", "HSE06 band edges of a bulk crystal in our DFT code, 2 runs (9 to 10 atoms): 7 s each on 16 vCPUs (AMD EPYC).", "r²SCAN+rVV10 relaxation of a slab in our DFT code, 3 runs (108 to 268 atoms): 50 to 801 s each on 16 vCPUs (Intel Xeon).", "r²SCAN+rVV10 single point of a slab in our DFT code, 3 runs (108 to 268 atoms): 43 to 249 s each on 16 vCPUs (AMD EPYC, Intel Xeon)."]}